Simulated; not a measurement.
{"material": "P6₃/mmc Cr₂AlC(0001) on Fm-3m CeO₂(111)", "family": "metals on semiconductors and insulators", "design": {"substrate": "CeO2", "film": "Cr2AlC", "fit": 1}, "method": "One abrupt interface between two stoichiometric slabs in vacuum, at 0 K, with the film strained to the substrate. Indices are on the axes of each space group's standard setting. Each crystal was relaxed beforehand in r²SCAN+rVV10 in VASP. The learned potential PET-MAD ranked its faces and endings, and with D3 chose the arrangement, and but for magnetic metals and some other magnets set the film's thinning and inner displacements and each slab's far face, which DFT holds as they are. r²SCAN+rVV10 in our DFT code (PAW, 480 eV, dipole correction) relaxed up to 6 Å on each side of the interface, and the same atoms of each slab alone, for up to three pairs of endings. The values are those of the pair with the highest work of separation less the cost of its two cuts, which is the potential's less what the bare slabs gain in DFT. Band edges are those of the unstrained bulk crystals in HSE06, plus any spin–orbit shift from r²SCAN in VASP, lined up by the atoms' potentials in each slab's middle, and followed to the interface along any field there.", "check_against_measurements": {"summary": "The barriers were compared with published measurements on 249 pairs, whatever face was measured and with a pair's two barriers related by its measured gap, and were 0.45 eV off for electrons and 0.53 for holes (root mean square), with the largest misses on wide gaps. Their differences between two substrates under one metal beat predicting none, though for electrons only narrowly without the gaps of over 5 eV, but those between two metals on one substrate didn't: they were 0.44 eV off against 0.38, though 70% of those measured at 0.2 eV or more had the right sign. The works were compared with those of 62 pairs, mostly from liquid drops on ceramics or glass and then raised by 28% (the median by which the solid metals' calculated surface energies exceed their liquids' measured surface tensions), and were 0.76 J/m² too high on average, most of all on nitrides, SiC and diamond, and their differences were worse than predicting none (1.04 against 0.54 J/m²). The dipole is unchecked. Where two metals' barriers were calculated to differ by 0.65 eV or more, the measured difference was typically a third of that, so a ranking of metals is the calculation's, and may not hold in real contacts. The 25 electron barriers that were calculated at 0.6 eV or less, with 1.5 eV or more for holes, were 0.5 eV too low on average. About a fifth of the library was added after this comparison: most of its magnets, ordered alloys and semimetals, every crystal of over 24 atoms, and those with Pr, Nd or a noble gas. Eleven electron barriers with those metals, seven of them Cr's, were then 0.77 eV off, or 0.43 without Cr on BN, which was 2.2 eV too low. Three more were stopped unfinished.", "properties": {"electron barrier": {"bar": "missed, with an error in a change of substrate of 0.63 eV, against a bar of 0.40 and 1.31 for predicting no change", "least_change_taken_as_resolved": "0.65 eV"}, "hole barrier": {"bar": "missed, with an error in a change of substrate of 0.80 eV, against a bar of 0.40 and 1.71 for predicting no change", "least_change_taken_as_resolved": "0.8 eV"}}, "failed": {"a barrier's change between two metals on one substrate": "an error of 0.44 eV, against a bar of 0.40 and 0.38 for predicting no change", "work of separation": "an error in a change of 1.04 J/m², against a bar of 0.45 and 0.54 for predicting no change"}}, "known_limit": "Against measurements of liquid metals on crystals with a gap, this method's works of separation did worse than predicting no change. They are those of ideal, clean faces, and can be many times the measured ones, above all on diamond, SiC and nitrides.", "warnings": ["Cr₂AlC is taken to have no magnetic order, and so has no spin here, whether or not r²SCAN would give it a moment.", "Nothing tests how far the two crystals would react in time, or whether this interface could be grown. Other faces, endings or oxygen contents can give very different values."], "caution": "Some of these results are doubtful; see the notes after them.", "substrate": {"formula": "CeO2", "space_group": "Fm-3m", "lattice_lengths_A": [5.422, 5.422, 5.422], "face": "(111)", "cells_in_the_ending": 1, "outer_planes_before_relaxing": "O, Ce at 0.8 Å, O at 1.6 Å", "on_the_relaxed_bare_face": "each element's outermost atom lies at a depth of 0.0 Å for O and 0.8 Å for Ce", "hse06_gap_eV": 3.48, "r2scan_rvv10_gap_without_spin_orbit_coupling_eV": 2.23, "spin_orbit_coupling_included": true, "bare_ionisation_energy_eV": 7.22, "bare_electron_affinity_eV": 3.74}, "film": {"formula": "Cr2AlC", "space_group": "P6_3/mmc", "lattice_lengths_A": [2.824, 2.824, 12.603], "face": "(0001)", "cells_in_the_ending": 1, "outer_planes_before_relaxing": "Cr, C at 1.1 Å, Cr at 2.1 Å", "on_the_relaxed_bare_face": "each element's outermost atom lies at a depth of 0.0 Å for Cr, 1.0 Å for C and 4.1 Å for Al", "note": "The lattice lengths are the unstrained crystal's, and the bare levels the strained film's.", "bare_work_function_eV": 4.65}, "fit": "7 cells of Cr₂AlC(0001) on 4 of CeO₂(111), with [41-50] along [10-1], in 50.9 Å² and 128 atoms; the film is strained by +2.6% and +2.6% in the plane and −2.2% along its normal", "values": {"electron_barrier_eV": 0.74, "hole_barrier_eV": 2.73, "work_of_separation_J_per_m2": 2.83, "shortest_distance_across_A": 1.87, "interface_dipole_eV": 0.17}, "standard_errors": {"electron_barrier_eV": 0.2, "hole_barrier_eV": 0.2, "interface_dipole_eV": 0.2}, "definitions": {"electron_barrier_eV": "The substrate's conduction edge less the Fermi level.", "hole_barrier_eV": "The Fermi level less the substrate's valence edge.", "work_of_separation_J_per_m2": "The energy to part the interface into two relaxed slabs, with the film still strained.", "shortest_distance_across_A": "The shortest distance between an atom of the substrate and one of the film.", "interface_dipole_eV": "How far joining raises the film's levels against the substrate's, from where a common vacuum level puts them.", "standard_errors": "Rough allowances for tied endings, a field in a slab, charge in r²SCAN's bands or a semimetal's gap on the k-mesh. They aren't statistical, and leave out the method's own error."}, "search": ["the learned potential PET-MAD, with D3's dispersion, relaxed 32 placings of 2 pairs of endings, and has a work of separation of 3.04 J/m² for this one", "CeO₂ ends, before relaxing and in one cell of its face, in O, Ce at 0.8 Å, O at 1.6 Å", "Cr₂AlC ends, before relaxing and in one cell of its face, in Cr, C at 1.1 Å, Cr at 2.1 Å"], "other_endings": ["in the same DFT with Cr₂AlC ending in Al, Cr at 2.1 Å, which ranks 0.59 J/m² behind: electron barrier 0.71 eV, hole barrier 2.77 eV, dipole +0.06 eV and work of separation 2.18 J/m², with a bare work function of 4.51 eV for Cr₂AlC and Al–O nearest across (its joined cell's furthest atom, of O, moved 1.12 Å; less sure, for charge in r²SCAN's own bands and the start of a reaction or of mixing)"], "bonding": "shortest distance across 1.87 Å (Cr–O, the film's atom first); contacts within 1.17 times their covalent radii and 0.7 Å of both atoms' shortest: Cr–O 13.7 per nm² at 1.87–2.05 Å", "structure": {"cell_A": [[7.668, 0.0, 0.0], [-3.834, 6.641, 0.0], [0.0, 0.0, 43.2]], "symbols": "O Ce O O Ce O O Ce O O Ce O O Ce O O Ce O O Ce O O Ce O O Ce O O Ce O O Ce O O Ce O O Ce O O Ce O O Ce O O Ce O O Ce O O Ce O O Ce O O Ce O O Ce O O Ce O O Ce O O Ce O Al Cr C Cr Al Cr C Cr Al Cr C Cr Al Cr C Cr Al Cr C Cr Al Cr C Cr Al Cr C Cr Al Cr C Cr Al Cr C Cr Al Cr C Cr Al Cr C Cr Al Cr C Cr Al Cr C Cr Al Cr C Cr", "substrate_atoms": 72, "positions_from_the_learned_potential_A": [[0.0, 0.0, 6.85], [1.92, 1.11, 7.6], [0.0, 2.21, 8.4], [1.92, 1.11, 9.92], [-0.0, 2.22, 10.72], [3.83, 6.64, 11.49], [0.0, 2.21, 13.06], [-0.0, 0.0, 13.84], [1.92, 1.11, 14.62], [-0.0, 0.0, 16.19], [1.92, 1.11, 16.97], [0.0, 2.21, 17.75], [1.93, 1.11, 19.36], [-0.0, 2.22, 20.06], [3.83, 6.64, 20.91], [-0.01, 2.18, 22.53], [3.83, 6.64, 23.14], [1.82, 1.1, 24.46], [-1.91, 3.32, 6.85], [0.0, 4.43, 7.6], [-1.92, 5.54, 8.4], [0.0, 4.43, 9.92], [-1.92, 5.54, 10.72], [5.75, 3.32, 11.49], [-1.92, 5.53, 13.06], [5.75, 3.32, 13.84], [0.0, 4.43, 14.62], [5.75, 3.32, 16.19], [0.0, 4.43, 16.97], [-1.92, 5.53, 17.75], [-0.0, 4.43, 19.35], [-1.92, 5.54, 20.06], [-1.92, 3.33, 20.97], [-1.94, 5.57, 22.54], [-1.91, 3.32, 23.21], [-0.0, 4.42, 24.08], [3.84, 0.0, 6.85], [5.75, 1.11, 7.6], [3.84, 2.21, 8.4], [5.75, 1.11, 9.92], [3.83, 2.22, 10.72], [0.0, 6.64, 11.49], [3.83, 2.21, 13.06], [3.83, 0.0, 13.84], [5.75, 1.11, 14.62], [3.83, 0.0, 16.19], [5.75, 1.11, 16.97], [3.83, 2.21, 17.75], [5.74, 1.11, 19.36], [3.83, 2.21, 20.07], [0.01, 6.63, 20.97], [3.83, 2.21, 22.59], [-0.0, 6.63, 23.21], [5.81, 1.05, 24.45], [1.92, 3.32, 6.85], [3.84, 4.43, 7.6], [1.92, 5.54, 8.4], [3.84, 4.43, 9.92], [1.92, 5.54, 10.72], [1.92, 3.32, 11.49], [1.92, 5.53, 13.06], [1.92, 3.32, 13.84], [3.83, 4.43, 14.62], [1.92, 3.32, 16.19], [3.83, 4.43, 16.97], [1.92, 5.53, 17.75], [3.83, 4.42, 19.36], [1.92, 5.53, 20.06], [1.91, 3.32, 20.97], [1.95, 5.53, 22.54], [1.9, 3.32, 23.21], [3.87, 4.51, 24.46], [6.04, 0.32, 36.35], [4.39, 0.63, 34.22], [5.49, 1.9, 33.2], [6.04, 0.32, 32.14], [4.4, 0.61, 30.08], [6.04, 0.31, 28.02], [5.48, 2.0, 27.06], [4.55, 0.73, 26.01], [-0.54, 6.01, 36.35], [-2.18, 6.32, 34.22], [2.75, 0.95, 33.2], [-0.54, 6.01, 32.14], [-2.17, 6.33, 30.07], [-0.49, 5.97, 28.0], [2.84, 0.91, 27.06], [-2.15, 6.48, 25.98], [1.65, 4.12, 36.35], [0.01, 4.43, 34.22], [1.1, 5.69, 33.2], [1.65, 4.11, 32.14], [0.01, 4.43, 30.07], [1.59, 4.1, 28.0], [1.14, 5.68, 26.9], [0.01, 4.43, 25.92], [4.39, 5.07, 36.35], [2.75, 5.38, 34.22], [-3.82, 6.64, 33.2], [4.39, 5.06, 32.14], [2.74, 5.37, 30.07], [4.4, 5.07, 28.02], [0.01, 0.0, 26.97], [2.86, 5.28, 25.99], [-1.08, 3.17, 36.35], [4.94, 3.48, 34.22], [-1.63, 4.74, 33.2], [-1.08, 3.16, 32.14], [4.95, 3.5, 30.08], [-1.07, 3.23, 27.99], [-1.64, 4.79, 26.9], [4.78, 3.57, 26.02], [1.11, 1.27, 36.35], [-0.54, 1.58, 34.22], [0.56, 2.85, 33.2], [1.11, 1.27, 32.14], [-0.54, 1.6, 30.07], [1.1, 1.27, 28.02], [0.52, 2.82, 26.9], [-0.68, 1.53, 25.98], [3.84, 2.22, 36.35], [2.2, 2.53, 34.22], [3.3, 3.79, 33.2], [3.84, 2.21, 32.14], [2.18, 2.54, 30.08], [3.85, 2.22, 28.09], [3.21, 3.74, 27.07], [2.2, 2.36, 26.02]], "relaxed_positions_A": [[0.0, 0.0, 6.85], [1.92, 1.11, 7.6], [0.0, 2.21, 8.4], [1.92, 1.11, 9.92], [-0.0, 2.22, 10.72], [3.83, 6.64, 11.49], [0.0, 2.21, 13.06], [0.0, 0.0, 13.84], [1.92, 1.11, 14.62], [0.0, 0.0, 16.19], [1.92, 1.11, 16.97], [0.0, 2.21, 17.75], [1.92, 1.11, 19.34], [0.0, 2.21, 20.08], [3.83, 6.64, 20.91], [0.0, 2.17, 22.52], [3.84, 6.64, 23.21], [1.9, 1.09, 24.41], [-1.91, 3.32, 6.85], [0.0, 4.43, 7.6], [-1.92, 5.54, 8.4], [0.0, 4.43, 9.92], [-1.92, 5.54, 10.72], [5.75, 3.32, 11.49], [-1.92, 5.53, 13.06], [5.75, 3.32, 13.84], [0.0, 4.43, 14.62], [5.75, 3.32, 16.19], [0.0, 4.43, 16.97], [-1.92, 5.53, 17.75], [0.0, 4.43, 19.34], [-1.92, 5.54, 20.08], [-1.91, 3.32, 20.95], [-1.95, 5.56, 22.52], [-1.89, 3.31, 23.2], [0.0, 4.43, 24.02], [3.84, 0.0, 6.85], [5.75, 1.11, 7.6], [3.84, 2.21, 8.4], [5.75, 1.11, 9.92], [3.83, 2.22, 10.72], [0.0, 6.64, 11.49], [3.83, 2.21, 13.06], [3.83, 0.0, 13.84], [5.75, 1.11, 14.62], [3.83, 0.0, 16.19], [5.75, 1.11, 16.97], [3.83, 2.21, 17.75], [5.74, 1.11, 19.34], [3.83, 2.21, 20.09], [-0.0, 6.64, 20.95], [3.84, 2.21, 22.55], [-0.02, 6.63, 23.2], [5.78, 1.11, 24.41], [1.92, 3.32, 6.85], [3.84, 4.43, 7.6], [1.92, 5.54, 8.4], [3.84, 4.43, 9.92], [1.92, 5.54, 10.72], [1.92, 3.32, 11.49], [1.92, 5.53, 13.06], [1.92, 3.32, 13.84], [3.83, 4.43, 14.62], [1.92, 3.32, 16.19], [3.83, 4.43, 16.97], [1.92, 5.53, 17.75], [3.84, 4.42, 19.34], [1.92, 5.54, 20.08], [1.91, 3.33, 20.95], [1.95, 5.56, 22.52], [1.91, 3.34, 23.2], [3.83, 4.45, 24.41], [6.03, 0.32, 36.37], [4.39, 0.63, 34.24], [5.48, 1.9, 33.21], [6.03, 0.32, 32.16], [4.39, 0.61, 30.11], [6.03, 0.3, 28.05], [5.46, 2.0, 27.07], [4.56, 0.7, 26.01], [-0.54, 6.01, 36.37], [-2.19, 6.32, 34.24], [2.74, 0.95, 33.21], [-0.54, 6.01, 32.16], [-2.17, 6.33, 30.1], [-0.48, 5.97, 28.0], [2.84, 0.92, 27.07], [-2.16, 6.48, 26.01], [1.65, 4.12, 36.37], [0.0, 4.43, 34.24], [1.1, 5.69, 33.21], [1.65, 4.11, 32.16], [0.0, 4.43, 30.1], [1.58, 4.08, 28.0], [1.14, 5.66, 26.89], [0.0, 4.43, 25.89], [4.39, 5.07, 36.37], [2.74, 5.38, 34.24], [-3.83, 6.64, 33.21], [4.39, 5.06, 32.16], [2.74, 5.36, 30.1], [4.4, 5.07, 28.05], [0.0, 0.0, 27.02], [2.87, 5.28, 26.01], [-1.09, 3.17, 36.37], [4.93, 3.48, 34.24], [-1.64, 4.74, 33.21], [-1.09, 3.16, 32.16], [4.95, 3.49, 30.11], [-1.09, 3.24, 28.0], [-1.63, 4.8, 26.89], [4.79, 3.6, 26.01], [1.1, 1.27, 36.37], [-0.54, 1.58, 34.24], [0.55, 2.85, 33.21], [1.1, 1.27, 32.16], [-0.56, 1.59, 30.1], [1.08, 1.28, 28.05], [0.5, 2.83, 26.89], [-0.7, 1.52, 26.01], [3.84, 2.22, 36.37], [2.2, 2.53, 34.24], [3.29, 3.79, 33.21], [3.84, 2.21, 32.16], [2.17, 2.54, 30.11], [3.84, 2.21, 28.09], [3.21, 3.73, 27.07], [2.17, 2.35, 26.01]], "largest_force_eV_per_A": 0.023}, "notes_on_the_results": {"warnings": ["The Fermi level has reached r²SCAN's own conduction band, whose carriers hold it back, so the barriers are less sure. The edges are read just behind the relaxed atoms."]}, "run_times": ["structure search with the learned potential PET-MAD and D3 (128 atoms): 246 s on 16 vCPUs (AMD EPYC).", "r²SCAN+rVV10 potentials and edges of a bulk crystal in our DFT code (3 atoms): 14 s on 16 vCPUs (AMD EPYC).", "HSE06 band edges of a bulk crystal in our DFT code (3 atoms): 74 s on 16 vCPUs (AMD EPYC).", "r²SCAN+rVV10 relaxation of a slab in our DFT code, 6 runs (72 to 128 atoms): 618 to 10,099 s each on 16 vCPUs (AMD EPYC).", "r²SCAN+rVV10 single point of a slab in our DFT code, 3 runs (72 to 128 atoms): 889 to 8,999 s each on 16 vCPUs (AMD EPYC).", "r²SCAN+rVV10 relaxation of a slab in our DFT code, 2 runs (56 atoms): 47 to 132 s each on 16 vCPUs (AMD EPYC).", "r²SCAN+rVV10 single point of a slab in our DFT code, 2 runs (56 atoms): 32 to 46 s each on 16 vCPUs (AMD EPYC)."]}